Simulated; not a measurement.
{"material": "F-43m CdS(100) on Fm-3m MgSe(100)", "family": "junctions of semiconductors and insulators", "design": {"substrate": "MgSe", "film": "CdS F-43m", "fit": 1}, "method": "One abrupt interface between two stoichiometric slabs in vacuum, at 0 K, with the film strained to the substrate. Indices are on the axes of each space group's standard setting. Each crystal was relaxed beforehand in r²SCAN+rVV10 in VASP. The learned potential PET-MAD ranked its faces and endings, and with D3 chose the arrangement, and but for magnetic metals and some other magnets set the film's thinning and inner displacements and each slab's far face, which DFT holds as they are. r²SCAN+rVV10 in our DFT code (PAW, 480 eV, dipole correction) relaxed up to 6 Å on each side of the interface, and the same atoms of each slab alone, for up to three pairs of endings. The values are those of the pair with the highest work of separation less the cost of its two cuts, which is the potential's less what the bare slabs gain in DFT. Band edges are those of the unstrained bulk crystals in HSE06, plus any spin–orbit shift from r²SCAN in VASP, lined up by the atoms' potentials in each slab's middle, and followed to the interface along any field there.", "check_against_measurements": {"summary": "The valence offsets were compared with published measurements on 103 pairs, whatever face was measured, and the conduction offsets on 40, many of them derived from measured gaps. They were 0.91 and 0.93 eV off (root mean square). Half of the valence offsets were within 0.38 eV, but 19 missed by over 1 eV, and the worst by 3.9 eV. Sorted afterwards, those with a face that is said to be made neutral by a partly filled plane, or with a warning of a field, did no better than predicting no change, and those with a gap of over 6 eV were about 1.2 eV off. The work and the dipole are unchecked. About a fifth of the library was added after this comparison: most of its magnets, ordered alloys and semimetals, every crystal of over 24 atoms, and those with Pr, Nd or a noble gas.", "properties": {"valence offset": {"bar": "missed, with a mean error in a change of 0.92 eV, against a bar of 0.35 and 1.76 for predicting no change", "least_change_taken_as_resolved": "0.95 eV"}, "conduction offset": {"bar": "missed, with a mean error in a change of 0.70 eV, against a bar of 0.35 and 1.42 for predicting no change", "least_change_taken_as_resolved": "0.95 eV"}}}, "known_limit": "Our DFT code often warns that a k-mesh, which is shifted off Γ, lacks the crystal's symmetry. For 107 bulk crystals with that warning, the HSE06 gaps were within 0.1 eV of VASP's. Its effect on the slabs is untested.", "warnings": ["Nothing tests how far the two crystals would react in time, or whether this interface could be grown. Other faces, endings or oxygen contents can give very different values."], "caution": "Some of these results are doubtful; see the notes after them.", "substrate": {"formula": "MgSe", "space_group": "Fm-3m", "lattice_lengths_A": [5.451, 5.451, 5.451], "face": "(100)", "cells_in_the_ending": 1, "outer_planes_before_relaxing": "MgSe, MgSe at 2.7 Å", "on_the_relaxed_bare_face": "each element's outermost atom lies at a depth of 0.0 Å for Se and 0.2 Å for Mg", "hse06_gap_eV": 2.54, "r2scan_rvv10_gap_without_spin_orbit_coupling_eV": 2.47, "spin_orbit_coupling_included": true, "bare_ionisation_energy_eV": 5.5, "bare_electron_affinity_eV": 2.97}, "film": {"formula": "CdS", "space_group": "F-43m", "lattice_lengths_A": [5.862, 5.862, 5.862], "face": "(100)", "cells_in_the_ending": 2, "outer_planes_before_relaxing": "Cd, S₂ at 1.5 Å, Cd₂ at 2.9 Å", "on_the_relaxed_bare_face": "each element's outermost atom lies at a depth of 0.0 Å for Cd and 0.1 Å for S", "note": "The lattice lengths are the unstrained crystal's, and the bare levels the strained film's.", "hse06_gap_eV": 2.11, "r2scan_rvv10_gap_without_spin_orbit_coupling_eV": 1.5, "spin_orbit_coupling_included": true, "bare_ionisation_energy_eV": 6.33, "bare_electron_affinity_eV": 4.22}, "fit": "4 cells of CdS(100) on 5 of MgSe(100), with [01-1] along [01-3], in 74.3 Å² and 134 atoms; the film is strained by +4.0% and +4.0% in the plane and −6.8% along its normal", "values": {"valence_offset_eV": -0.45, "conduction_offset_eV": -0.88, "work_of_separation_J_per_m2": 0.41, "shortest_distance_across_A": 2.72, "interface_dipole_eV": 0.38, "alignment": "staggered (type II), with the lower conduction edge in CdS and the higher valence edge in MgSe"}, "standard_errors": {}, "definitions": {"valence_offset_eV": "The film's valence edge less the substrate's.", "conduction_offset_eV": "The film's conduction edge less the substrate's.", "work_of_separation_J_per_m2": "The energy to part the interface into two relaxed slabs, with the film still strained.", "shortest_distance_across_A": "The shortest distance between an atom of the substrate and one of the film.", "interface_dipole_eV": "How far joining raises the film's levels against the substrate's, from where a common vacuum level puts them."}, "search": ["the learned potential PET-MAD, with D3's dispersion, relaxed 32 placings of 2 pairs of endings, and has a work of separation of 0.43 J/m² for this one", "MgSe ends, before relaxing and in one cell of its face, in MgSe, MgSe at 2.7 Å", "CdS(100) is made neutral by a partly filled outer plane, and ends, before relaxing and in 2 cells of its face, in Cd, S₂ at 1.5 Å, Cd₂ at 2.9 Å"], "other_endings": ["in the same DFT with CdS ending in S, Cd₂ at 1.5 Å, S₂ at 2.9 Å, which ranks 0.27 J/m² behind: valence offset −0.51 eV, conduction offset −0.94 eV, dipole +0.14 eV and work of separation 0.44 J/m², with a bare ionisation energy of 6.16 eV for CdS and S–Mg nearest across (its joined cell's furthest atom, of S, moved 1.98 Å; less sure, for a rearranged joined cell and a rearranged bare slab)"], "bonding": "shortest distance across 2.72 Å (S–Mg, the film's atom first); contacts within 1.17 times their covalent radii and 0.7 Å of both atoms' shortest: S–Mg 2.7 per nm² at 2.72–2.73 Å, Cd–Se 2.7 per nm² at 2.73 Å", "structure": {"cell_A": [[3.854, 7.709, 0.0], [-7.709, 3.854, 0.0], [0.0, 0.0, 53.76]], "symbols": "Mg Se Mg Se Mg Se Mg Se Mg Se Mg Se Mg Se Mg Se Mg Se Mg Se Mg Se Mg Se Mg Se Mg Se Mg Se Mg Se Mg Se Mg Se Mg Se Mg Se Mg Se Mg Se Mg Se Mg Se Mg Se Mg Se Mg Se Mg Se Mg Se Mg Se Mg Se Mg Se Mg Se Mg Se Mg Se Cd S S Cd Cd S S Cd Cd S S Cd Cd S S Cd Cd S S Cd Cd S S Cd Cd S S Cd Cd S S Cd Cd S S Cd Cd S S Cd Cd S S Cd Cd S S Cd Cd S S Cd Cd S S Cd Cd S S Cd Cd S S Cd", "substrate_atoms": 70, "positions_from_the_learned_potential_A": [[-3.85, 7.71, 7.61], [-1.92, 5.77, 7.4], [-1.93, 5.78, 10.14], [-3.86, 7.71, 10.24], [-3.85, 7.71, 12.93], [-1.93, 5.78, 12.93], [-1.93, 5.78, 15.66], [-3.85, 7.71, 15.66], [-3.85, 7.71, 18.38], [-1.93, 5.78, 18.38], [-1.93, 5.78, 21.16], [-3.83, 7.75, 21.04], [-3.81, 3.97, 24.31], [-1.93, 5.79, 23.86], [-3.85, 11.56, 7.61], [-1.92, 9.63, 7.4], [-1.93, 9.64, 10.14], [3.85, 7.71, 10.24], [-3.85, 11.56, 12.93], [-1.93, 9.64, 12.93], [-1.93, 9.64, 15.66], [-3.85, 11.56, 15.66], [-3.85, 11.56, 18.38], [-1.93, 9.64, 18.38], [-1.87, 9.65, 21.1], [-7.71, 3.86, 21.08], [-3.93, 7.68, 23.59], [-1.95, 9.69, 24.0], [0.01, 3.85, 7.61], [-5.78, 5.77, 7.4], [-5.78, 5.78, 10.14], [-0.0, 3.85, 10.24], [0.0, 3.85, 12.93], [-5.78, 5.78, 12.93], [-5.78, 5.78, 15.66], [0.0, 3.85, 15.66], [0.0, 3.85, 18.38], [-5.78, 5.78, 18.38], [-5.73, 5.74, 21.13], [-0.02, 3.82, 21.04], [-7.7, 3.86, 23.69], [-5.77, 5.8, 23.8], [0.01, 7.71, 7.61], [1.93, 5.77, 7.4], [1.93, 5.78, 10.14], [-0.0, 7.71, 10.24], [0.0, 7.71, 12.93], [1.93, 5.78, 12.93], [1.93, 5.78, 15.66], [0.0, 7.71, 15.66], [0.0, 7.71, 18.38], [1.93, 5.78, 18.38], [1.88, 5.83, 21.13], [-0.01, 7.74, 21.16], [0.08, 3.9, 23.59], [1.93, 5.77, 23.81], [-3.85, 3.85, 7.61], [-1.92, 1.92, 7.4], [-1.93, 1.93, 10.14], [-3.86, 3.85, 10.24], [-3.85, 3.85, 12.93], [-1.93, 1.93, 12.93], [-1.93, 1.93, 15.66], [-3.85, 3.85, 15.66], [-3.85, 3.85, 18.38], [-1.93, 1.93, 18.38], [-1.98, 1.92, 21.11], [-3.84, 3.83, 21.15], [-0.03, 7.6, 24.29], [-1.89, 1.88, 24.0], [1.0, 6.75, 46.36], [-1.82, 1.13, 46.22], [-0.05, 4.66, 46.22], [-3.83, 1.92, 44.83], [-1.9, 5.77, 44.83], [-2.87, 3.85, 43.43], [-6.71, 5.77, 43.43], [-4.79, 4.81, 42.08], [-0.94, 2.88, 42.08], [-1.9, 0.95, 40.71], [0.03, 4.81, 40.71], [-5.76, 7.7, 39.34], [-1.9, 5.77, 39.34], [-2.86, 3.84, 37.98], [-6.72, 5.77, 37.98], [0.99, 6.73, 36.61], [-0.94, 2.88, 36.61], [-1.9, 0.95, 35.24], [0.03, 4.81, 35.24], [-3.83, 1.91, 33.88], [-1.9, 5.77, 33.88], [-2.86, 3.84, 32.51], [-6.72, 5.77, 32.51], [0.99, 6.73, 31.14], [-0.94, 2.88, 31.14], [-1.95, 0.99, 29.82], [-0.04, 4.83, 29.76], [-5.76, 7.69, 28.46], [-1.9, 5.77, 28.28], [-3.2, 3.94, 26.92], [-6.71, 5.72, 27.18], [-1.17, 2.64, 26.55], [-4.78, 4.82, 46.36], [-3.75, 6.91, 46.22], [-1.98, 10.44, 46.22], [-5.76, 7.7, 44.83], [-7.68, 3.85, 44.83], [-4.8, 9.63, 43.43], [-0.92, 7.69, 43.43], [0.99, 6.73, 42.08], [-2.86, 8.66, 42.08], [-3.83, 6.73, 40.71], [-5.76, 2.88, 40.71], [-3.83, 1.91, 39.34], [-7.68, 3.84, 39.34], [-4.79, 9.62, 37.98], [-0.94, 7.7, 37.98], [-4.79, 4.81, 36.61], [-2.86, 8.66, 36.61], [-3.83, 6.73, 35.24], [-5.76, 2.88, 35.24], [-5.76, 7.7, 33.88], [-7.68, 3.84, 33.88], [-4.79, 9.62, 32.51], [-0.94, 7.7, 32.51], [-4.79, 4.81, 31.14], [-2.86, 8.66, 31.14], [-3.77, 6.72, 29.76], [-1.86, 10.56, 29.82], [0.02, 9.62, 28.41], [-3.84, 11.54, 28.55], [2.88, 5.81, 27.18], [-0.63, 7.61, 26.91], [-2.66, 8.91, 26.53]], "relaxed_positions_A": [[-3.85, 7.71, 7.61], [-1.92, 5.77, 7.4], [-1.93, 5.78, 10.14], [-3.86, 7.71, 10.24], [-3.85, 7.71, 12.93], [-1.93, 5.78, 12.93], [-1.93, 5.78, 15.66], [-3.85, 7.71, 15.66], [-3.85, 7.71, 18.38], [-1.93, 5.78, 18.38], [-1.93, 5.78, 21.16], [-3.83, 7.75, 21.04], [-3.82, 3.96, 24.28], [-1.93, 5.78, 23.88], [-3.85, 11.56, 7.61], [-1.92, 9.63, 7.4], [-1.93, 9.64, 10.14], [3.85, 7.71, 10.24], [-3.85, 11.56, 12.93], [-1.93, 9.64, 12.93], [-1.93, 9.64, 15.66], [-3.85, 11.56, 15.66], [-3.85, 11.56, 18.38], [-1.93, 9.64, 18.38], [-1.88, 9.65, 21.1], [-7.71, 3.86, 21.08], [-3.92, 7.67, 23.59], [-1.96, 9.68, 24.01], [0.01, 3.85, 7.61], [-5.78, 5.77, 7.4], [-5.78, 5.78, 10.14], [-0.0, 3.85, 10.24], [0.0, 3.85, 12.93], [-5.78, 5.78, 12.93], [-5.78, 5.78, 15.66], [0.0, 3.85, 15.66], [0.0, 3.85, 18.38], [-5.78, 5.78, 18.38], [-5.73, 5.75, 21.13], [-0.02, 3.82, 21.04], [-7.7, 3.86, 23.69], [-5.78, 5.8, 23.81], [0.01, 7.71, 7.61], [1.93, 5.77, 7.4], [1.93, 5.78, 10.14], [-0.0, 7.71, 10.24], [0.0, 7.71, 12.93], [1.93, 5.78, 12.93], [1.93, 5.78, 15.66], [0.0, 7.71, 15.66], [0.0, 7.71, 18.38], [1.93, 5.78, 18.38], [1.89, 5.82, 21.13], [-0.01, 7.74, 21.19], [0.08, 3.9, 23.59], [1.93, 5.77, 23.81], [-3.85, 3.85, 7.61], [-1.92, 1.92, 7.4], [-1.93, 1.93, 10.14], [-3.86, 3.85, 10.24], [-3.85, 3.85, 12.93], [-1.93, 1.93, 12.93], [-1.93, 1.93, 15.66], [-3.85, 3.85, 15.66], [-3.85, 3.85, 18.38], [-1.93, 1.93, 18.38], [-1.97, 1.92, 21.1], [-3.84, 3.83, 21.18], [-0.02, 7.6, 24.26], [-1.88, 1.88, 24.01], [0.99, 6.75, 46.38], [-1.83, 1.13, 46.24], [-0.06, 4.66, 46.25], [-3.84, 1.92, 44.85], [-1.91, 5.78, 44.85], [-2.88, 3.85, 43.45], [-6.71, 5.77, 43.45], [-4.8, 4.81, 42.1], [-0.95, 2.88, 42.1], [-1.91, 0.95, 40.73], [0.02, 4.81, 40.73], [-5.76, 7.7, 39.37], [-1.91, 5.77, 39.37], [-2.87, 3.84, 38.0], [-6.73, 5.77, 38.0], [0.98, 6.73, 36.63], [-0.95, 2.88, 36.63], [-1.91, 0.95, 35.27], [0.02, 4.81, 35.27], [-3.84, 1.92, 33.9], [-1.91, 5.77, 33.9], [-2.87, 3.84, 32.53], [-6.73, 5.77, 32.53], [0.98, 6.73, 31.17], [-0.95, 2.88, 31.17], [-1.96, 0.99, 29.84], [-0.04, 4.83, 29.78], [-5.76, 7.69, 28.48], [-1.91, 5.77, 28.28], [-3.19, 3.94, 26.92], [-6.71, 5.71, 27.2], [-1.17, 2.62, 26.54], [-4.79, 4.82, 46.38], [-3.75, 6.91, 46.24], [-1.99, 10.44, 46.25], [-5.77, 7.71, 44.85], [-7.69, 3.85, 44.85], [-4.81, 9.64, 43.45], [-0.93, 7.7, 43.45], [0.98, 6.73, 42.1], [-2.87, 8.66, 42.1], [-3.84, 6.73, 40.73], [-5.76, 2.88, 40.73], [-3.84, 1.92, 39.37], [-7.69, 3.84, 39.37], [-4.8, 9.62, 38.0], [-0.95, 7.7, 38.0], [-4.8, 4.81, 36.63], [-2.87, 8.66, 36.63], [-3.84, 6.73, 35.27], [-5.76, 2.88, 35.27], [-5.76, 7.7, 33.9], [-7.69, 3.84, 33.9], [-4.8, 9.62, 32.53], [-0.95, 7.7, 32.53], [-4.8, 4.81, 31.17], [-2.87, 8.66, 31.17], [-3.77, 6.71, 29.78], [-1.86, 10.55, 29.84], [0.02, 9.62, 28.41], [-3.84, 11.55, 28.57], [2.88, 5.82, 27.2], [-0.63, 7.61, 26.92], [-2.66, 8.92, 26.53]], "largest_force_eV_per_A": 0.036}, "notes_on_the_results": {"warnings": ["CdS's bare levels, and so the dipole, are those of its partly filled plane, and may be far from a real surface's. So may the line-up, where the crystals hardly bond."]}, "run_times": ["structure search with the learned potential PET-MAD and D3 (134 atoms): 166 s on 16 vCPUs (AMD EPYC).", "r²SCAN+rVV10 potentials and edges of a bulk crystal in our DFT code, 2 runs (2 atoms): 5 to 13 s each on 16 vCPUs (AMD EPYC, Intel Xeon).", "HSE06 band edges of a bulk crystal in our DFT code, 2 runs (2 atoms): 6 to 7 s each on 16 vCPUs (AMD EPYC, Intel Xeon).", "r²SCAN+rVV10 relaxation of a slab in our DFT code, 5 runs (64 to 134 atoms): 41 to 339 s each on 16 vCPUs (AMD EPYC, Intel Xeon).", "r²SCAN+rVV10 single point of a slab in our DFT code, 5 runs (64 to 134 atoms): 87 to 592 s each on 16 vCPUs (AMD EPYC, Intel Xeon)."]}